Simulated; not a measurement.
{"material": "Pm-3m CuAu₃(100) on I4₁/amd Mg₂NF(001)", "family": "metals on semiconductors and insulators", "design": {"substrate": "Mg2NF", "film": "CuAu3", "fit": 1}, "method": "One abrupt interface between two stoichiometric slabs in vacuum, at 0 K, with the film strained to the substrate. Indices are on the axes of each space group's standard setting. Each crystal was relaxed beforehand in r²SCAN+rVV10 in VASP. The learned potential PET-MAD ranked its faces and endings, and with D3 chose the arrangement, and but for magnetic metals and some other magnets set the film's thinning and inner displacements and each slab's far face, which DFT holds as they are. r²SCAN+rVV10 in our DFT code (PAW, 480 eV, dipole correction) relaxed up to 6 Å on each side of the interface, and the same atoms of each slab alone, for up to three pairs of endings. The values are those of the pair with the highest work of separation less the cost of its two cuts, which is the potential's less what the bare slabs gain in DFT. Band edges are those of the unstrained bulk crystals in HSE06, plus any spin–orbit shift from r²SCAN in VASP, lined up by the atoms' potentials in each slab's middle, and followed to the interface along any field there.", "check_against_measurements": {"summary": "The barriers were compared with published measurements on 249 pairs, whatever face was measured and with a pair's two barriers related by its measured gap, and were 0.45 eV off for electrons and 0.53 for holes (root mean square), with the largest misses on wide gaps. Their differences between two substrates under one metal beat predicting none, though for electrons only narrowly without the gaps of over 5 eV, but those between two metals on one substrate didn't: they were 0.44 eV off against 0.38, though 70% of those measured at 0.2 eV or more had the right sign. The works were compared with those of 62 pairs, mostly from liquid drops on ceramics or glass and then raised by 28% (the median by which the solid metals' calculated surface energies exceed their liquids' measured surface tensions), and were 0.76 J/m² too high on average, most of all on nitrides, SiC and diamond, and their differences were worse than predicting none (1.04 against 0.54 J/m²). The dipole is unchecked. Where two metals' barriers were calculated to differ by 0.65 eV or more, the measured difference was typically a third of that, so a ranking of metals is the calculation's, and may not hold in real contacts. The 25 electron barriers that were calculated at 0.6 eV or less, with 1.5 eV or more for holes, were 0.5 eV too low on average. About a fifth of the library was added after this comparison: most of its magnets, ordered alloys and semimetals, every crystal of over 24 atoms, and those with Pr, Nd or a noble gas. Eleven electron barriers with those metals, seven of them Cr's, were then 0.77 eV off, or 0.43 without Cr on BN, which was 2.2 eV too low. Three more were stopped unfinished.", "properties": {"electron barrier": {"bar": "missed, with an error in a change of substrate of 0.63 eV, against a bar of 0.40 and 1.31 for predicting no change", "least_change_taken_as_resolved": "0.65 eV"}, "hole barrier": {"bar": "missed, with an error in a change of substrate of 0.80 eV, against a bar of 0.40 and 1.71 for predicting no change", "least_change_taken_as_resolved": "0.8 eV"}}, "failed": {"a barrier's change between two metals on one substrate": "an error of 0.44 eV, against a bar of 0.40 and 0.38 for predicting no change", "work of separation": "an error in a change of 1.04 J/m², against a bar of 0.45 and 0.54 for predicting no change"}}, "known_limit": "Against measurements of liquid metals on crystals with a gap, this method's works of separation did worse than predicting no change. They are those of ideal, clean faces, and can be many times the measured ones, above all on diamond, SiC and nitrides. Our DFT code often warns that a k-mesh, which is shifted off Γ, lacks the crystal's symmetry. For 107 bulk crystals with that warning, the HSE06 gaps were within 0.1 eV of VASP's. Its effect on the slabs is untested.", "warnings": ["Nothing tests how far the two crystals would react in time, or whether this interface could be grown. Other faces, endings or oxygen contents can give very different values."], "substrate": {"formula": "Mg2NF", "space_group": "I4_1/amd", "lattice_lengths_A": [4.156, 4.156, 9.986], "face": "(001)", "cells_in_the_ending": 1, "outer_planes_before_relaxing": "Mg, NF at 0.4 Å, Mg at 0.7 Å, Mg at 2.5 Å", "on_the_relaxed_bare_face": "each element's outermost atom lies at a depth of 0.0 Å for Mg, 0.1 Å for F and 0.3 Å for N", "hse06_gap_eV": 3.67, "r2scan_rvv10_gap_without_spin_orbit_coupling_eV": 2.93, "spin_orbit_coupling_included": false, "bare_ionisation_energy_eV": 4.92, "bare_electron_affinity_eV": 1.25}, "film": {"formula": "CuAu3", "space_group": "Pm-3m", "lattice_lengths_A": [3.999, 3.999, 3.999], "face": "(100)", "cells_in_the_ending": 1, "outer_planes_before_relaxing": "CuAu, Au₂ at 2.0 Å", "on_the_relaxed_bare_face": "each element's outermost atom lies at a depth of 0.0 Å for Au and 0.2 Å for Cu", "note": "The lattice lengths are the unstrained crystal's, and the bare levels the strained film's.", "bare_work_function_eV": 4.97}, "fit": "1 cell of CuAu₃(100) on 1 of Mg₂NF(001), with [001] along [100], in 17.3 Å² and 44 atoms; the film is strained by +3.9% and +3.9% in the plane and −5.9% along its normal", "values": {"electron_barrier_eV": 2.26, "hole_barrier_eV": 1.41, "work_of_separation_J_per_m2": 1.67, "shortest_distance_across_A": 2.05, "interface_dipole_eV": 1.46}, "standard_errors": {}, "definitions": {"electron_barrier_eV": "The substrate's conduction edge less the Fermi level.", "hole_barrier_eV": "The Fermi level less the substrate's valence edge.", "work_of_separation_J_per_m2": "The energy to part the interface into two relaxed slabs, with the film still strained.", "shortest_distance_across_A": "The shortest distance between an atom of the substrate and one of the film.", "interface_dipole_eV": "How far joining raises the film's levels against the substrate's, from where a common vacuum level puts them."}, "search": ["the learned potential PET-MAD, with D3's dispersion, relaxed 32 placings of 2 pairs of endings, and has a work of separation of 1.95 J/m² for this one", "Mg₂NF ends, before relaxing and in one cell of its face, in Mg, NF at 0.4 Å, Mg at 0.7 Å, Mg at 2.5 Å", "CuAu₃ ends, before relaxing and in one cell of its face, in CuAu, Au₂ at 2.0 Å"], "other_endings": ["in the same DFT with CuAu₃ ending in Au₂, CuAu at 2.0 Å, which ranks 0.23 J/m² behind: electron barrier 2.07 eV, hole barrier 1.60 eV, dipole +1.84 eV and work of separation 1.44 J/m², with a bare work function of 5.16 eV for CuAu₃ and Au–N nearest across (its joined cell's furthest atom, of F, moved 0.36 Å)"], "bonding": "shortest distance across 2.05 Å (Cu–N, the film's atom first); contacts within 1.17 times their covalent radii and 0.7 Å of both atoms' shortest: Cu–N 5.8 per nm² at 2.05 Å, Au–Mg 11.6 per nm² at 2.91–2.92 Å", "structure": {"cell_A": [[4.156, 0.0, 0.0], [0.0, 4.156, 0.0], [0.0, 0.0, 43.2]], "symbols": "Mg N F Mg Mg N F Mg Mg N F Mg Mg N F Mg Mg N F Mg Mg N F Mg Mg N F Mg Mg N F Mg Au Au Cu Au Au Au Cu Au Au Au Cu Au", "substrate_atoms": 32, "positions_from_the_learned_potential_A": [[2.07, 2.08, 6.94], [2.07, 0.0, 7.27], [4.15, 2.08, 7.0], [4.15, 4.15, 7.53], [2.08, 4.16, 9.37], [4.15, 4.16, 9.74], [2.08, 2.08, 9.8], [4.15, 2.08, 10.13], [4.16, 4.16, 11.88], [4.16, 2.08, 12.24], [2.08, 4.16, 12.24], [2.08, 2.08, 12.61], [4.16, 2.08, 14.37], [2.08, 2.08, 14.74], [4.16, 4.16, 14.74], [2.08, 0.0, 15.11], [2.08, 2.08, 16.87], [2.08, 4.16, 17.24], [4.16, 2.08, 17.24], [0.0, 0.0, 17.61], [2.08, 4.16, 19.37], [4.16, 4.16, 19.73], [2.08, 2.08, 19.73], [0.0, 2.08, 20.1], [0.0, 0.0, 21.9], [0.0, 2.08, 22.19], [2.08, 0.0, 22.25], [2.08, 2.08, 22.5], [0.0, 2.08, 24.34], [2.08, 2.08, 24.67], [4.15, 4.16, 24.17], [2.09, 0.0, 24.93], [0.03, 2.09, 36.26], [2.1, 0.02, 36.26], [2.11, 2.1, 34.46], [0.02, 0.01, 34.41], [0.02, 2.09, 32.54], [2.1, 0.02, 32.54], [2.1, 2.09, 30.64], [0.02, 0.01, 30.67], [0.02, 2.09, 28.79], [2.11, 0.01, 28.78], [2.06, 2.08, 26.71], [0.03, 0.01, 26.97]], "relaxed_positions_A": [[2.07, 2.08, 6.94], [2.07, 0.0, 7.27], [4.15, 2.08, 7.0], [4.15, 4.15, 7.53], [2.08, 4.16, 9.37], [4.15, 4.16, 9.74], [2.08, 2.08, 9.8], [4.15, 2.08, 10.13], [4.16, 4.16, 11.88], [4.16, 2.08, 12.24], [2.08, 4.16, 12.24], [2.08, 2.08, 12.61], [4.16, 2.08, 14.37], [2.08, 2.08, 14.74], [4.16, 4.16, 14.74], [2.08, 0.0, 15.11], [2.08, 2.08, 16.87], [2.08, 4.16, 17.24], [4.16, 2.08, 17.24], [0.0, 0.0, 17.61], [2.08, 4.16, 19.37], [4.16, 4.16, 19.73], [2.08, 2.08, 19.73], [0.0, 2.08, 20.1], [0.0, 0.0, 21.91], [0.0, 2.08, 22.2], [2.08, 0.0, 22.3], [2.08, 2.08, 22.52], [0.0, 2.08, 24.36], [2.08, 2.08, 24.72], [4.16, 4.16, 24.18], [2.09, 0.0, 24.96], [0.03, 2.09, 36.29], [2.1, 0.01, 36.29], [2.1, 2.09, 34.5], [0.02, 0.01, 34.45], [0.02, 2.09, 32.57], [2.1, 0.01, 32.57], [2.1, 2.09, 30.66], [0.02, 0.01, 30.7], [0.02, 2.09, 28.85], [2.1, 0.01, 28.82], [2.06, 2.08, 26.77], [0.02, 0.01, 27.01]], "largest_force_eV_per_A": 0.043}, "run_times": ["structure search with the learned potential PET-MAD and D3 (44 atoms): 99 s on 16 vCPUs (AMD EPYC).", "r²SCAN+rVV10 potentials and edges of a bulk crystal in our DFT code (8 atoms): 4 s on 16 vCPUs (AMD EPYC).", "HSE06 band edges of a bulk crystal in our DFT code (8 atoms): 4 s on 16 vCPUs (AMD EPYC).", "r²SCAN+rVV10 relaxation of a slab in our DFT code, 5 runs (12 to 44 atoms): 28 to 118 s each on 16 vCPUs (AMD EPYC, Intel Xeon).", "r²SCAN+rVV10 single point of a slab in our DFT code, 5 runs (12 to 44 atoms): 16 to 158 s each on 16 vCPUs (Intel Xeon)."]}